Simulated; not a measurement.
{"material": "Pm-3m YPd₃(100) on P4₂/mnm MgSb₂O₆(100)", "family": "metals on semiconductors and insulators", "design": {"substrate": "MgSb2O6", "film": "YPd3", "fit": 1}, "method": "One abrupt interface between two stoichiometric slabs in vacuum, at 0 K, with the film strained to the substrate. Indices are on the axes of each space group's standard setting. Each crystal was relaxed beforehand in r²SCAN+rVV10 in VASP. The learned potential PET-MAD ranked its faces and endings, and with D3 chose the arrangement, and but for magnetic metals and some other magnets set the film's thinning and inner displacements and each slab's far face, which DFT holds as they are. r²SCAN+rVV10 in our DFT code (PAW, 480 eV, dipole correction) relaxed up to 6 Å on each side of the interface, and the same atoms of each slab alone, for up to three pairs of endings. The values are those of the pair with the highest work of separation less the cost of its two cuts, which is the potential's less what the bare slabs gain in DFT. Band edges are those of the unstrained bulk crystals in HSE06, plus any spin–orbit shift from r²SCAN in VASP, lined up by the atoms' potentials in each slab's middle, and followed to the interface along any field there.", "check_against_measurements": {"summary": "The barriers were compared with published measurements on 249 pairs, whatever face was measured and with a pair's two barriers related by its measured gap, and were 0.45 eV off for electrons and 0.53 for holes (root mean square), with the largest misses on wide gaps. Their differences between two substrates under one metal beat predicting none, though for electrons only narrowly without the gaps of over 5 eV, but those between two metals on one substrate didn't: they were 0.44 eV off against 0.38, though 70% of those measured at 0.2 eV or more had the right sign. The works were compared with those of 62 pairs, mostly from liquid drops on ceramics or glass and then raised by 28% (the median by which the solid metals' calculated surface energies exceed their liquids' measured surface tensions), and were 0.76 J/m² too high on average, most of all on nitrides, SiC and diamond, and their differences were worse than predicting none (1.04 against 0.54 J/m²). The dipole is unchecked. Where two metals' barriers were calculated to differ by 0.65 eV or more, the measured difference was typically a third of that, so a ranking of metals is the calculation's, and may not hold in real contacts. The 25 electron barriers that were calculated at 0.6 eV or less, with 1.5 eV or more for holes, were 0.5 eV too low on average. About a fifth of the library was added after this comparison: most of its magnets, ordered alloys and semimetals, every crystal of over 24 atoms, and those with Pr, Nd or a noble gas. Eleven electron barriers with those metals, seven of them Cr's, were then 0.77 eV off, or 0.43 without Cr on BN, which was 2.2 eV too low. Three more were stopped unfinished.", "properties": {"electron barrier": {"bar": "missed, with an error in a change of substrate of 0.63 eV, against a bar of 0.40 and 1.31 for predicting no change", "least_change_taken_as_resolved": "0.65 eV"}, "hole barrier": {"bar": "missed, with an error in a change of substrate of 0.80 eV, against a bar of 0.40 and 1.71 for predicting no change", "least_change_taken_as_resolved": "0.8 eV"}}, "failed": {"a barrier's change between two metals on one substrate": "an error of 0.44 eV, against a bar of 0.40 and 0.38 for predicting no change", "work of separation": "an error in a change of 1.04 J/m², against a bar of 0.45 and 0.54 for predicting no change"}}, "known_limit": "Against measurements of liquid metals on crystals with a gap, this method's works of separation did worse than predicting no change. They are those of ideal, clean faces, and can be many times the measured ones, above all on diamond, SiC and nitrides.", "warnings": ["Nothing tests how far the two crystals would react in time, or whether this interface could be grown. Other faces, endings or oxygen contents can give very different values."], "caution": "Some of these results are doubtful; see the notes after them.", "substrate": {"formula": "MgSb2O6", "space_group": "P4_2/mnm", "lattice_lengths_A": [4.65, 4.65, 9.254], "face": "(100)", "cells_in_the_ending": 1, "outer_planes_before_relaxing": "O₃, MgSb₂ at 0.9 Å, O₃ at 1.8 Å, O₃ at 2.3 Å", "on_the_relaxed_bare_face": "each element's outermost atom lies at a depth of 0.0 Å for O, 1.0 Å for Mg and 1.1 Å for Sb", "hse06_gap_eV": 3.27, "r2scan_rvv10_gap_without_spin_orbit_coupling_eV": 2.16, "spin_orbit_coupling_included": true, "bare_ionisation_energy_eV": 9.53, "bare_electron_affinity_eV": 6.26}, "film": {"formula": "YPd3", "space_group": "Pm-3m", "lattice_lengths_A": [4.083, 4.083, 4.083], "face": "(100)", "cells_in_the_ending": 1, "outer_planes_before_relaxing": "YPd, Pd₂ at 2.0 Å", "on_the_relaxed_bare_face": "each element's outermost atom lies at a depth of 0.0 Å for Y and 0.2 Å for Pd", "note": "The lattice lengths are the unstrained crystal's, and the bare levels the strained film's.", "bare_work_function_eV": 3.59}, "fit": "5 cells of YPd₃(100) on 2 of MgSb₂O₆(100), with [02-1] along [001], in 86.1 Å² and 204 atoms; the film is strained by +1.9% and +1.4% in the plane and −1.7% along its normal", "values": {"electron_barrier_eV": 0.05, "hole_barrier_eV": 3.22, "work_of_separation_J_per_m2": 2.83, "shortest_distance_across_A": 2.15, "interface_dipole_eV": -2.72}, "standard_errors": {"electron_barrier_eV": 0.2, "hole_barrier_eV": 0.2, "interface_dipole_eV": 0.2}, "definitions": {"electron_barrier_eV": "The substrate's conduction edge less the Fermi level.", "hole_barrier_eV": "The Fermi level less the substrate's valence edge.", "work_of_separation_J_per_m2": "The energy to part the interface into two relaxed slabs, with the film still strained.", "shortest_distance_across_A": "The shortest distance between an atom of the substrate and one of the film.", "interface_dipole_eV": "How far joining raises the film's levels against the substrate's, from where a common vacuum level puts them.", "standard_errors": "Rough allowances for tied endings, a field in a slab, charge in r²SCAN's bands or a semimetal's gap on the k-mesh. They aren't statistical, and leave out the method's own error."}, "search": ["the learned potential PET-MAD, with D3's dispersion, relaxed 32 placings of 2 pairs of endings, and has a work of separation of 3.06 J/m² for this one", "MgSb₂O₆ ends, before relaxing and in one cell of its face, in O₃, MgSb₂ at 0.9 Å, O₃ at 1.8 Å, O₃ at 2.3 Å", "YPd₃ ends, before relaxing and in one cell of its face, in YPd, Pd₂ at 2.0 Å"], "other_endings": [], "bonding": "shortest distance across 2.15 Å (Y–O, the film's atom first); contacts within 1.17 times their covalent radii and 0.7 Å of both atoms' shortest: Y–O 11.6 per nm² at 2.15–2.35 Å, Pd–O 4.6 per nm² at 2.30–2.40 Å, Pd–Sb 2.3 per nm² at 2.80–2.96 Å", "structure": {"cell_A": [[0.0, 9.254, 0.0], [-9.301, 0.0, 0.0], [0.0, 0.0, 43.2]], "symbols": "O O O Mg Sb Sb O O O O O O Mg Sb Sb O O O O O O Mg Sb Sb O O O O O O Mg Sb Sb O O O O O O Mg Sb Sb O O O O O O Mg Sb Sb O O O O O O Mg Sb Sb O O O O O O Mg Sb Sb O O O O O O Mg Sb Sb O O O O O O Mg Sb Sb O O O O O O Mg Sb Sb O O O O O O Mg Sb Sb O O O O O O Mg Sb Sb O O O O O O Mg Sb Sb O O O O O O Mg Sb Sb O O O O O O Mg Sb Sb O O O Pd Pd Y Pd Pd Pd Y Pd Pd Pd Y Pd Pd Pd Y Pd Pd Pd Y Pd Pd Pd Y Pd Pd Pd Y Pd Pd Pd Y Pd Pd Pd Y Pd Pd Pd Y Pd Pd Pd Y Pd Pd Pd Y Pd Pd Pd Y Pd Pd Pd Y Pd Pd Pd Y Pd", "substrate_atoms": 144, "positions_from_the_learned_potential_A": [[-1.73, 6.29, 6.54], [-1.73, 2.96, 6.54], [-1.51, 9.25, 6.67], [-2.28, 4.63, 7.52], [-2.24, 1.56, 7.65], [-2.24, 7.7, 7.65], [-3.34, 9.25, 8.38], [-3.38, 3.02, 8.49], [-3.38, 6.24, 8.49], [-0.97, 7.7, 9.13], [-0.97, 1.56, 9.13], [-0.95, 4.63, 9.09], [-4.63, 0.0, 10.01], [-4.67, 6.17, 9.98], [-4.66, 3.08, 9.98], [-3.76, 4.63, 10.86], [-3.71, 1.59, 10.89], [-3.71, 7.67, 10.89], [-1.39, 6.21, 11.41], [-1.39, 3.04, 11.41], [-1.43, 0.0, 11.44], [-2.33, 4.63, 12.32], [-2.33, 1.55, 12.32], [-2.33, 7.7, 12.32], [-3.21, 0.0, 13.21], [-3.25, 3.04, 13.24], [-3.25, 6.21, 13.24], [-0.92, 7.67, 13.73], [-0.92, 1.59, 13.73], [-0.89, 4.63, 13.76], [-4.65, 0.0, 14.65], [-4.65, 6.18, 14.65], [-4.65, 3.08, 14.65], [-3.76, 4.63, 15.54], [-3.73, 1.59, 15.57], [-3.73, 7.67, 15.57], [-1.4, 6.21, 16.05], [-1.4, 3.04, 16.05], [-1.44, 0.0, 16.09], [-2.33, 4.63, 16.97], [-2.33, 1.55, 16.97], [-2.33, 7.7, 16.97], [-3.21, 0.0, 17.86], [-3.25, 3.04, 17.89], [-3.25, 6.21, 17.89], [-0.92, 7.67, 18.38], [-0.92, 1.59, 18.38], [-0.89, 4.63, 18.41], [-4.65, 0.0, 19.3], [-4.65, 6.18, 19.3], [-4.65, 3.08, 19.3], [-3.77, 4.63, 20.23], [-3.74, 1.6, 20.29], [-3.72, 7.66, 20.25], [-1.37, 6.18, 20.75], [-1.4, 3.06, 20.75], [-1.42, 0.01, 20.77], [-2.29, 4.61, 21.73], [-2.31, 1.57, 21.67], [-2.28, 7.69, 21.62], [-3.17, 9.23, 22.55], [-3.25, 3.0, 22.73], [-3.22, 6.23, 22.59], [-1.01, 7.64, 23.15], [-0.93, 1.63, 23.09], [-0.77, 4.58, 23.22], [-4.56, 9.21, 23.87], [-4.8, 6.14, 23.78], [-4.77, 3.02, 24.06], [-2.7, 4.49, 25.89], [-3.84, 1.42, 25.12], [-4.68, 8.19, 25.65], [-6.38, 6.29, 6.54], [-6.38, 2.96, 6.54], [-6.16, 9.25, 6.67], [-6.93, 4.63, 7.52], [-6.89, 1.56, 7.65], [-6.89, 7.7, 7.65], [-7.99, 9.25, 8.38], [-8.03, 3.02, 8.49], [-8.03, 6.24, 8.49], [-5.62, 7.7, 9.13], [-5.62, 1.56, 9.13], [-5.61, 4.63, 9.09], [-9.28, 0.0, 10.01], [-0.02, 6.17, 9.98], [-0.01, 3.08, 9.98], [-8.41, 4.63, 10.86], [-8.36, 1.59, 10.89], [-8.36, 7.67, 10.89], [-6.04, 6.21, 11.41], [-6.04, 3.04, 11.41], [-6.08, 0.0, 11.44], [-6.98, 4.63, 12.32], [-6.98, 1.55, 12.32], [-6.98, 7.7, 12.32], [-7.86, 0.0, 13.21], [-7.9, 3.04, 13.24], [-7.9, 6.21, 13.24], [-5.57, 7.67, 13.73], [-5.57, 1.59, 13.73], [-5.54, 4.63, 13.76], [0.0, 0.0, 14.65], [0.0, 6.18, 14.65], [0.0, 3.08, 14.65], [-8.41, 4.63, 15.54], [-8.38, 1.59, 15.57], [-8.38, 7.67, 15.57], [-6.05, 6.21, 16.05], [-6.05, 3.04, 16.05], [-6.09, 0.0, 16.09], [-6.98, 4.63, 16.97], [-6.98, 1.55, 16.97], [-6.98, 7.7, 16.97], [-7.86, 0.0, 17.86], [-7.9, 3.04, 17.89], [-7.9, 6.21, 17.89], [-5.57, 7.67, 18.38], [-5.57, 1.59, 18.38], [-5.54, 4.63, 18.41], [0.0, 0.0, 19.3], [0.0, 6.18, 19.3], [0.0, 3.08, 19.3], [-8.42, 4.63, 20.19], [-8.39, 1.59, 20.22], [-8.41, 7.69, 20.21], [-6.08, 6.25, 20.71], [-6.06, 3.02, 20.7], [-6.09, 9.23, 20.74], [-7.02, 4.65, 21.6], [-6.96, 1.53, 21.58], [-7.05, 7.71, 21.62], [-7.91, 0.04, 22.5], [-7.83, 3.01, 22.53], [-7.95, 6.27, 22.57], [-5.61, 7.73, 23.01], [-5.68, 1.49, 23.17], [-5.47, 4.59, 22.84], [-0.11, 9.24, 23.84], [-9.22, 6.22, 24.18], [-9.05, 3.1, 24.04], [-7.81, 4.74, 24.64], [-0.91, 0.53, 25.68], [-8.23, 7.86, 24.87], [-9.23, 3.59, 36.65], [-0.86, 0.82, 36.66], [-1.79, 2.67, 34.76], [-8.3, 1.74, 34.72], [-9.23, 3.59, 32.72], [-0.86, 0.82, 32.72], [-1.79, 2.68, 30.76], [-8.3, 1.76, 30.75], [-9.29, 3.63, 28.72], [-0.84, 0.91, 28.8], [-2.06, 2.37, 26.19], [-8.34, 1.87, 26.8], [-5.51, 5.44, 36.65], [-6.44, 2.67, 36.66], [-7.37, 4.52, 34.76], [-4.58, 3.59, 34.72], [-5.51, 5.44, 32.72], [-6.44, 2.67, 32.72], [-7.38, 4.5, 30.72], [-4.61, 3.59, 30.74], [-5.47, 5.45, 28.8], [-6.47, 2.65, 28.69], [-7.35, 4.54, 26.71], [-4.68, 3.66, 26.86], [-7.37, 9.14, 36.65], [-8.3, 6.37, 36.66], [-9.23, 8.22, 34.76], [-6.44, 7.29, 34.72], [-7.37, 9.14, 32.72], [-8.3, 6.37, 32.72], [-9.23, 8.23, 30.74], [-6.46, 7.3, 30.75], [-7.37, 9.2, 28.75], [-8.3, 6.34, 28.71], [-9.18, 8.23, 26.76], [-6.4, 7.25, 26.94], [-3.65, 1.74, 36.65], [-4.58, 8.22, 36.66], [-5.51, 0.82, 34.76], [-2.72, 9.14, 34.72], [-3.65, 1.74, 32.72], [-4.58, 8.22, 32.72], [-5.51, 0.83, 30.75], [-2.71, 9.15, 30.73], [-3.65, 1.8, 28.76], [-4.58, 8.2, 28.85], [-5.36, 0.76, 26.7], [-2.66, 9.03, 27.14], [-1.79, 7.29, 36.65], [-2.72, 4.52, 36.66], [-3.65, 6.37, 34.76], [-0.86, 5.44, 34.72], [-1.79, 7.29, 32.72], [-2.72, 4.52, 32.72], [-3.64, 6.34, 30.77], [-0.84, 5.43, 30.77], [-1.75, 7.16, 28.83], [-2.7, 4.47, 28.75], [-3.61, 6.4, 26.61], [-0.87, 5.44, 26.73]], "relaxed_positions_A": [[-1.73, 6.29, 6.54], [-1.73, 2.96, 6.54], [-1.51, 9.25, 6.67], [-2.28, 4.63, 7.52], [-2.24, 1.56, 7.65], [-2.24, 7.7, 7.65], [-3.34, 9.25, 8.38], [-3.38, 3.02, 8.49], [-3.38, 6.24, 8.49], [-0.97, 7.7, 9.13], [-0.97, 1.56, 9.13], [-0.95, 4.63, 9.09], [-4.63, 0.0, 10.01], [-4.67, 6.17, 9.98], [-4.66, 3.08, 9.98], [-3.76, 4.63, 10.86], [-3.71, 1.59, 10.89], [-3.71, 7.67, 10.89], [-1.39, 6.21, 11.41], [-1.39, 3.04, 11.41], [-1.43, 0.0, 11.44], [-2.33, 4.63, 12.32], [-2.33, 1.55, 12.32], [-2.33, 7.7, 12.32], [-3.21, 0.0, 13.21], [-3.25, 3.04, 13.24], [-3.25, 6.21, 13.24], [-0.92, 7.67, 13.73], [-0.92, 1.59, 13.73], [-0.89, 4.63, 13.76], [-4.65, 0.0, 14.65], [-4.65, 6.18, 14.65], [-4.65, 3.08, 14.65], [-3.76, 4.63, 15.54], [-3.73, 1.59, 15.57], [-3.73, 7.67, 15.57], [-1.4, 6.21, 16.05], [-1.4, 3.04, 16.05], [-1.44, 0.0, 16.09], [-2.33, 4.63, 16.97], [-2.33, 1.55, 16.97], [-2.33, 7.7, 16.97], [-3.21, 0.0, 17.86], [-3.25, 3.04, 17.89], [-3.25, 6.21, 17.89], [-0.92, 7.67, 18.38], [-0.92, 1.59, 18.38], [-0.89, 4.63, 18.41], [-4.65, 0.0, 19.3], [-4.65, 6.18, 19.3], [-4.65, 3.08, 19.3], [-3.76, 4.63, 20.2], [-3.73, 1.6, 20.26], [-3.71, 7.66, 20.22], [-1.38, 6.19, 20.72], [-1.41, 3.06, 20.71], [-1.44, 0.01, 20.73], [-2.29, 4.61, 21.71], [-2.31, 1.56, 21.65], [-2.28, 7.7, 21.61], [-3.19, 9.23, 22.52], [-3.25, 3.0, 22.67], [-3.23, 6.24, 22.56], [-1.01, 7.67, 23.1], [-0.93, 1.62, 23.04], [-0.79, 4.62, 23.16], [-4.55, 9.21, 23.88], [-4.78, 6.13, 23.79], [-4.74, 3.01, 24.05], [-2.78, 4.41, 25.83], [-3.83, 1.46, 25.11], [-4.62, 8.17, 25.64], [-6.38, 6.29, 6.54], [-6.38, 2.96, 6.54], [-6.16, 9.25, 6.67], [-6.93, 4.63, 7.52], [-6.89, 1.56, 7.65], [-6.89, 7.7, 7.65], [-7.99, 9.25, 8.38], [-8.03, 3.02, 8.49], [-8.03, 6.24, 8.49], [-5.62, 7.7, 9.13], [-5.62, 1.56, 9.13], [-5.61, 4.63, 9.09], [-9.28, 0.0, 10.01], [-0.02, 6.17, 9.98], [-0.01, 3.08, 9.98], [-8.41, 4.63, 10.86], [-8.36, 1.59, 10.89], [-8.36, 7.67, 10.89], [-6.04, 6.21, 11.41], [-6.04, 3.04, 11.41], [-6.08, 0.0, 11.44], [-6.98, 4.63, 12.32], [-6.98, 1.55, 12.32], [-6.98, 7.7, 12.32], [-7.86, 0.0, 13.21], [-7.9, 3.04, 13.24], [-7.9, 6.21, 13.24], [-5.57, 7.67, 13.73], [-5.57, 1.59, 13.73], [-5.54, 4.63, 13.76], [0.0, 0.0, 14.65], [0.0, 6.18, 14.65], [0.0, 3.08, 14.65], [-8.41, 4.63, 15.54], [-8.38, 1.59, 15.57], [-8.38, 7.67, 15.57], [-6.05, 6.21, 16.05], [-6.05, 3.04, 16.05], [-6.09, 0.0, 16.09], [-6.98, 4.63, 16.97], [-6.98, 1.55, 16.97], [-6.98, 7.7, 16.97], [-7.86, 0.0, 17.86], [-7.9, 3.04, 17.89], [-7.9, 6.21, 17.89], [-5.57, 7.67, 18.38], [-5.57, 1.59, 18.38], [-5.54, 4.63, 18.41], [0.0, 0.0, 19.3], [0.0, 6.18, 19.3], [0.0, 3.08, 19.3], [-8.41, 4.63, 20.18], [-8.38, 1.59, 20.21], [-8.4, 7.68, 20.2], [-6.08, 6.25, 20.68], [-6.05, 3.02, 20.69], [-6.1, 9.24, 20.73], [-7.02, 4.66, 21.6], [-6.96, 1.54, 21.6], [-7.04, 7.71, 21.63], [-7.92, 0.04, 22.49], [-7.84, 3.01, 22.54], [-7.96, 6.27, 22.56], [-5.61, 7.72, 23.02], [-5.66, 1.49, 23.14], [-5.47, 4.64, 22.82], [-0.11, 9.25, 23.86], [-9.25, 6.24, 24.18], [-9.12, 3.13, 24.01], [-7.89, 4.73, 24.66], [-0.85, 0.56, 25.69], [-8.25, 7.85, 24.86], [-9.19, 3.55, 36.68], [-0.82, 0.77, 36.68], [-1.75, 2.62, 34.78], [-8.26, 1.7, 34.74], [-9.19, 3.55, 32.74], [-0.82, 0.77, 32.74], [-1.74, 2.65, 30.79], [-8.25, 1.72, 30.76], [-9.26, 3.59, 28.67], [-0.81, 0.87, 28.82], [-2.01, 2.37, 26.29], [-8.25, 1.77, 26.81], [-5.47, 5.4, 36.68], [-6.4, 2.62, 36.68], [-7.33, 4.47, 34.78], [-4.54, 3.55, 34.74], [-5.47, 5.4, 32.74], [-6.4, 2.62, 32.74], [-7.36, 4.46, 30.74], [-4.57, 3.55, 30.75], [-5.46, 5.42, 28.81], [-6.43, 2.61, 28.71], [-7.31, 4.5, 26.73], [-4.63, 3.63, 26.94], [-7.33, 9.1, 36.68], [-8.26, 6.33, 36.68], [-9.19, 8.18, 34.78], [-6.4, 7.25, 34.74], [-7.33, 9.1, 32.74], [-8.26, 6.33, 32.74], [-9.18, 8.19, 30.77], [-6.42, 7.25, 30.76], [-7.31, 9.14, 28.78], [-8.25, 6.31, 28.71], [-9.13, 8.23, 26.79], [-6.35, 7.22, 26.91], [-3.61, 1.7, 36.68], [-4.54, 8.18, 36.68], [-5.47, 0.77, 34.78], [-2.68, 9.1, 34.74], [-3.61, 1.7, 32.74], [-4.54, 8.18, 32.74], [-5.47, 0.79, 30.79], [-2.67, 9.11, 30.74], [-3.61, 1.73, 28.78], [-4.53, 8.17, 28.86], [-5.31, 0.71, 26.76], [-2.6, 8.98, 27.11], [-1.75, 7.25, 36.68], [-2.68, 4.48, 36.68], [-3.61, 6.33, 34.78], [-0.82, 5.4, 34.74], [-1.75, 7.25, 32.74], [-2.68, 4.48, 32.74], [-3.61, 6.3, 30.79], [-0.8, 5.39, 30.78], [-1.71, 7.14, 28.84], [-2.65, 4.44, 28.79], [-3.59, 6.35, 26.64], [-0.84, 5.44, 26.71]], "largest_force_eV_per_A": 0.068}, "notes_on_the_results": {"warnings": ["The Fermi level has reached r²SCAN's own conduction band, whose carriers hold it back, so the barriers are less sure. The edges are read just behind the relaxed atoms.", "The joined cell has rearranged, moving an atom of O in MgSb₂O₆ by 2.2 Å, and another search could end elsewhere.", "The crystals have begun to react or mix, and the values include that. These atoms have lost at least half of their shortest bonds to their own crystal, and are bonded to the other: 3 O of MgSb₂O₆ (from Sb to Y)."]}, "run_times": ["structure search with the learned potential PET-MAD and D3 (204 atoms): 990 s on 16 vCPUs (AMD EPYC).", "r²SCAN+rVV10 potentials and edges of a bulk crystal in our DFT code (18 atoms): 7 s on 16 vCPUs (AMD EPYC).", "HSE06 band edges of a bulk crystal in our DFT code (18 atoms): 8 s on 16 vCPUs (AMD EPYC).", "r²SCAN+rVV10 relaxation of a slab in our DFT code, 3 runs (60 to 204 atoms): 65 to 515 s each on 16 vCPUs (AMD EPYC, Intel Xeon).", "r²SCAN+rVV10 single point of a slab in our DFT code, 3 runs (60 to 204 atoms): 73 to 750 s each on 16 vCPUs (AMD EPYC)."]}